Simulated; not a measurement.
{"formula": "CsLaTiS4", "space_group": "P2_12_12_1", "property": "Bader charges", "method": {"name": "r²SCAN+rVV10, with Bader's analysis of the density", "program": "our DFT code", "known_error": "In our tests on over 100 crystals, our DFT code's and VASP's mean charges of an element differed by 0.01 e in the median, and by about 0.3 e at most, in perchlorates, where our DFT code's match a calculation with all the electrons."}, "notes": ["A Bader charge is not an oxidation state: in a salt it's usually smaller, and in an alloy it also counts how the atoms share the space.", "Our own script averages the atoms' charges, and gives any maximum of the density on a bond between two like atoms of a non-metal or metalloid to those atoms.", "The remaining notes are on the crystal's structure and ground state.", "The gap in r²SCAN+rVV10 is typically 20 to 30% too narrow, by our tests."], "structure": {"cell": {"a": 6.788, "b": 6.858, "c": 17.837}, "sites": [["Cs", "4a", 0.0184, 0.01, 0.0327], ["La", "4a", 0.2046, 0.0177, 0.7735], ["Ti", "4a", 0.2069, 0.5147, 0.1621], ["S", "4a", 0.0609, 0.0127, 0.4109], ["S", "4a", 0.0718, 0.2467, 0.6425], ["S", "4a", 0.0988, 0.7533, 0.6512], ["S", "4a", 0.1076, 0.5695, 0.2799]], "relaxed_in": "r²SCAN+rVV10", "starting_structure": "a guess, made by putting other elements into another crystal's structure, and relaxing or resizing it with learned potentials"}, "values": {"mean_charges_e": {"Cs": 0.84, "La": 1.94, "Ti": 1.77, "S": -1.14}, "mean_basin_volumes_Å3": {"Cs": 39.1, "La": 21.3, "Ti": 9.9, "S": 33.8}}, "ground_state": {"method": "r²SCAN+rVV10", "program": "our DFT code", "energy_above_hull_meV_per_atom": 4, "magnetic_order": "none"}, "run_times": {"this_property": ["Our DFT code, r²SCAN+rVV10 single point with Bader charges (28 atoms, 60 k-points): 58 s on 16 vCPUs (Intel Xeon)."]}}